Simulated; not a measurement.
{"series": "Thermal ALD on CoSi(100) with SiH3CH3", "what_changes": "the metal's precursor", "about": "These values are gathered from the members' own records, and the series may have further members that aren't given here. A pair of members is compared in the methods that have both. The methods disagree on it if two put it in opposite orders, each by more than any stated margin, and it's otherwise too close to tell if one is within that margin. Signs are counted likewise. A percentage is null where the mean size is within the margin. Agreement between methods doesn't show that they're right.", "quantities": [{"quantity": "the lowest temperature at which the precursor by itself goes on depositing its metal, or a carbide, nitride, oxide or phosphide of it, in K", "methods_and_checks": ["Our own mean-field simulations of thermal ALD on one face of the film, every 25 °C from 50 to 650 °C, with rate constants from plane-wave DFT: rev-vdW-DF2's structures and vibrations, and each functional's single points. Doses are 10 Pa of the precursor for 2 s and 100 Pa of each co-reactant for 10 s. optB88-vdW is close kin to rev-vdW-DF2, and RPBE has no dispersion, which can give a molecule a false barrier to landing. The model has only the film's own surface and buries free carbon only where a quantity says so, so it can miss the decomposition that ends a real window. It assumes that by-products never return, so that an uphill cycle can run, that a dose of Si or B limits itself, and that just one layer of a compound film can react in a cycle, and mixes freely. It also assumes that H and a co-reactant's own species don't crowd the precursor's, though in DFT's layers they do. Many windows rest on that, so a note gives rev-vdW-DF2's value with shared crowding where it differs. Each cycle has its own list of steps, whose choice can change a carbon-bearing precursor's growth hundreds of times, and decide whether there is any. A full layer can jam, since a step's products need their whole size in it, which can give a false lack of growth. Growth can be very sensitive to those sizes: making one residue 7% smaller cut one cycle's a hundredfold, and giving fragments that differ only in H their own sizes, in place of one, moved some onsets by over 200 K, in several functionals alike. Growth counts as the film's where it's near its composition, the precursor doesn't go on depositing with its residues, and no one foreign solid stays favoured, with over one atom a nm² of its foreign elements on the face, through all the doses (in unlimited growth, the precursor's) of the last cycle, or of most of the last ones where they swing. One usually is after some dose, so a real film may be impure. Growth doesn't count as self-limited where a longer dose of the precursor, or of a co-reactant with Al or Zn, was found to raise the deposit steeply, to several layers. All four functionals put every checked deposition from a halide, a carbonyl or RuO4 too far uphill, by about half of its enthalpy's mean size, so a lack of growth, or etching, may be false even where they agree. This model missed our pass mark against published processes (70% of each outcome right, and temperatures within 50 K, better than guessing their median and 75% in order). So did an earlier version, whose cases guided its changes. It ran at its own doses, on flat faces, and is fitted to no case, but wasn't built blind to any. Growth counted, self-limited or not, at any temperature that the paper tried, unless one foreign solid stayed favoured. The figures are rev-vdW-DF2's. Its new cases are too few for a pass. Of 6 processes that grew the metal, it grew it in 3, but all of those are just old cases with one more dose. In 6 that grew an oxide or a nitride, it grew no metal, but nothing else either. For 7 precursors, its temperatures of decomposition were a mean 219 K from the published ones (42% of the absolute temperature; +162 K with its sign), or 120 K (23%; +40 K) if their carbon can become graphite, against 85 K for guessing their median. Many of the published ones are only upper bounds, and one is disputed. On the old cases, which are no test of the changes, it grew the metal in 19 of the 24 that did (RPBE in 4, and rev-vdW-DF2 in 2 if every adsorbate crowds every other), and wrongly in 3 of the 11 that didn't. It was off by 78 K (16%; +58 K) in 18 lowest reported temperatures of growth, against 47 K for guessing, and by 267 K (50%; +255 K) in 8 of decomposition, or 126 K (24%; +37 K) with graphite, against 86 K. Temperatures outside 50 to 650 °C count as those ends, and without graphite 9 of the 15 precursors didn't decompose below 650 °C. Most of the processes that grew the metal burn the ligands of Ru, Rh or Ir, and none confirms the model's growth from a chloride, or of a silicide or an aluminide. The model also missed our pass mark on published processes for Co, Cu, Ni, Pt, W and four nitrides, with no silicide or aluminide among them. They were listed beforehand, but the model was then changed after runs on closely related cycles, and a few weren't calculated. In rev-vdW-DF2 it grew the metal in 13 of 15 that did (7 if every adsorbate crowds every other, and 4 in RPBE), though two of those were only a Cu precursor's own decomposition. The count stayed at 13 until more of nitrogen's steps were added, which made it 14, but that came after these results had been seen, so the gain is no test. It grew the metal in just 2 of 12 more that had been set aside as poorer tests. It grew a conducting nitride in 2 of 10 that did, and only from 450 °C. Of 28 that gave an oxide, another nitride or nothing, it wrongly grew the conductor in 11 (4 with that crowding), and nothing in 14. With O₂ or O₃ as the only co-reactant, all 12 processes of Co, Cu, Ni and W really gave oxides, but it gave the metal in 7. It was off by a mean 122 K (23% of the absolute temperature; +89 K with its sign) in 11 lowest reported temperatures of growth, most of all on the nitrides, against 79 K for guessing their median. In 11 temperatures of decomposition, many only bounds and none on Cu or Ni, it was off by 264 K (51%; +264 K), or 135 K (26%; +84 K) with graphite, against 66 K. Those figures count as 650 °C the 2 that didn't grow below that, and the 7 that didn't decompose (1 with graphite)."], "members": [{"member": "Co(CH2CHCH2)(CO)3", "note": "Any metal from the precursor by itself grows at this compound face's rates, though it would soon cover the face, so such growth may be false. The precursor's carbon has no sink in the model's main runs, so any that stays shuts the face, and limits the growth by assumption. A lack of deposition by the precursor alone, or a window's upper end, is therefore no sign that it's stable. In the other limit, if its carbon can also become graphite with no barrier, which may be too easy, the precursor alone first goes on depositing at 200 °C in rev-vdW-DF2. Only bare C atoms and chains become graphite, so any other fragments can jam the face, and delay that by over 100 K.", "rev-vdW-DF2": 548.0, "optB88-vdW": 473.0, "RPBE": 548.0}, {"member": "Co(CO)3(NO)", "note": "Any metal from the precursor by itself grows at this compound face's rates, though it would soon cover the face, so such growth may be false. The precursor's carbon has no sink in the model's main runs, so any that stays shuts the face, and limits the growth by assumption. A lack of deposition by the precursor alone, or a window's upper end, is therefore no sign that it's stable. In the other limit, if its carbon can also become graphite with no barrier, which may be too easy, the precursor alone first goes on depositing at 200 °C in rev-vdW-DF2. Only bare C atoms and chains become graphite, so any other fragments can jam the face, and delay that by over 100 K. Near or below the simulated amounts of N* and O*, DFT's layers rebuild the face or react, so their saturation is unsure, and a real face may go on reacting.", "rev-vdW-DF2": 473.0, "RPBE": 598.0}, {"member": "Co(Me-amd)2", "note": "Perhaps lower in rev-vdW-DF2, optB88-vdW and RPBE. With shared crowding, 348 K. Any metal from the precursor by itself grows at this compound face's rates, though it would soon cover the face, so such growth may be false. As the precursor lands, a ligand already lets go of much of its hold on the metal, so its binding includes that, and its first barriers aren't those of the whole molecule. Whether a search finds such a form is partly chance, and can make similar precursors' binding differ by over 2 eV. The precursor's carbon has no sink in the model's main runs, so any that stays shuts the face, and limits the growth by assumption. A lack of deposition by the precursor alone, or a window's upper end, is therefore no sign that it's stable. In the other limit, if its carbon can also become graphite with no barrier, which may be too easy, the precursor alone first goes on depositing at 50 °C in rev-vdW-DF2. Only bare C atoms and chains become graphite, so any other fragments can jam the face, and delay that by over 100 K. Each functional takes free Co(Me-amd)2 at its own lowest spin, with 1 unpaired electron in rev-vdW-DF2, but 3 in r²SCAN+rVV10. On the face they all began from rev-vdW-DF2's spin, so one that favours another may bind it too weakly, by up to several tenths of an eV.", "rev-vdW-DF2": 323.0, "optB88-vdW": 323.0, "RPBE": 323.0}, {"member": "Co(acac)2", "note": "No temperature can be given in r²SCAN+rVV10, optB88-vdW and RPBE. With shared crowding, 648 K. Any metal from the precursor by itself grows at this compound face's rates, though it would soon cover the face, so such growth may be false. The precursor's carbon has no sink in the model's main runs, so any that stays shuts the face, and limits the growth by assumption. A lack of deposition by the precursor alone, or a window's upper end, is therefore no sign that it's stable. In the other limit, if its carbon can also become graphite with no barrier, which may be too easy, the precursor alone still stops up to 650 °C in rev-vdW-DF2. Other residues, or fragments that don't reach bare C, can still shut the face, so that is no sign of stability either. Each functional takes free Co(acac)2 at its own lowest spin, with 1 unpaired electron in rev-vdW-DF2, but 3 in r²SCAN+rVV10. On the face they all began from rev-vdW-DF2's spin, so one that favours another may bind it too weakly, by up to several tenths of an eV.", "rev-vdW-DF2": 773.0}, {"member": "Co(acac)3", "note": "No temperature can be given in rev-vdW-DF2, r²SCAN+rVV10, optB88-vdW and RPBE. The precursor's carbon has no sink in the model's main runs, so any that stays shuts the face, and limits the growth by assumption. A lack of deposition by the precursor alone, or a window's upper end, is therefore no sign that it's stable. In the other limit, if its carbon can also become graphite with no barrier, which may be too easy, the precursor alone first goes on depositing at 325 °C in rev-vdW-DF2. Only bare C atoms and chains become graphite, so any other fragments can jam the face, and delay that by over 100 K."}, {"member": "Co(iPr-amd)2", "note": "No temperature can be given in r²SCAN+rVV10 and RPBE. Any metal from the precursor by itself grows at this compound face's rates, though it would soon cover the face, so such growth may be false. As the precursor lands, a ligand already lets go of much of its hold on the metal, so its binding includes that, and its first barriers aren't those of the whole molecule. Whether a search finds such a form is partly chance, and can make similar precursors' binding differ by over 2 eV. The precursor's carbon has no sink in the model's main runs, so any that stays shuts the face, and limits the growth by assumption. A lack of deposition by the precursor alone, or a window's upper end, is therefore no sign that it's stable. In the other limit, if its carbon can also become graphite with no barrier, which may be too easy, the precursor alone first goes on depositing at 100 °C in rev-vdW-DF2. Only bare C atoms and chains become graphite, so any other fragments can jam the face, and delay that by over 100 K. Each functional takes free Co(iPr-amd)2 at its own lowest spin, with 1 unpaired electron in rev-vdW-DF2, but 3 in r²SCAN+rVV10 and 3 in RPBE. On the face they all began from rev-vdW-DF2's spin, so one that favours another may bind it too weakly, by up to several tenths of an eV.", "rev-vdW-DF2": 373.0, "optB88-vdW": 598.0}, {"member": "Co(iPr-dad)2", "note": "No temperature can be given in rev-vdW-DF2, r²SCAN+rVV10, optB88-vdW and RPBE. With shared crowding, 898 K. At 525 to 550 °C in optB88-vdW the deposit rises in step with the precursor's dose, though the precursor alone deposits almost nothing. That run has only the shared steps, and may crowd the precursor's own O, N or Si differently, so either result may be false. The precursor's carbon has no sink in the model's main runs, so any that stays shuts the face, and limits the growth by assumption. A lack of deposition by the precursor alone, or a window's upper end, is therefore no sign that it's stable. In the other limit, if its carbon can also become graphite with no barrier, which may be too easy, the precursor alone first goes on depositing at 275 °C in rev-vdW-DF2. Only bare C atoms and chains become graphite, so any other fragments can jam the face, and delay that by over 100 K."}, {"member": "Co(tmeda)Cl2", "note": "No temperature can be given in r²SCAN+rVV10 and RPBE. Any metal from the precursor by itself grows at this compound face's rates, though it would soon cover the face, so such growth may be false. As the precursor lands, a ligand already lets go of much of its hold on the metal, so its binding includes that, and its first barriers aren't those of the whole molecule. Whether a search finds such a form is partly chance, and can make similar precursors' binding differ by over 2 eV. The precursor's carbon has no sink in the model's main runs, so any that stays shuts the face, and limits the growth by assumption. A lack of deposition by the precursor alone, or a window's upper end, is therefore no sign that it's stable. In the other limit, if its carbon can also become graphite with no barrier, which may be too easy, the precursor alone first goes on depositing at 525 °C in rev-vdW-DF2. Only bare C atoms and chains become graphite, so any other fragments can jam the face, and delay that by over 100 K.", "rev-vdW-DF2": 798.0, "optB88-vdW": 823.0}, {"member": "Co2(CO)8", "note": "Perhaps lower in RPBE. Any metal from the precursor by itself grows at this compound face's rates, though it would soon cover the face, so such growth may be false. The precursor's carbon has no sink in the model's main runs, so any that stays shuts the face, and limits the growth by assumption. A lack of deposition by the precursor alone, or a window's upper end, is therefore no sign that it's stable. In the other limit, if its carbon can also become graphite with no barrier, which may be too easy, the precursor alone first goes on depositing at 125 °C in rev-vdW-DF2. Only bare C atoms and chains become graphite, so any other fragments can jam the face, and delay that by over 100 K.", "rev-vdW-DF2": 398.0, "optB88-vdW": 398.0, "RPBE": 323.0}, {"member": "CoCl2", "note": "None up to 923 K in r²SCAN+rVV10 and RPBE. For this halide the functionals may err downhill. rev-vdW-DF2's enthalpy of 1/2 [CoCl2]2(g) → Co(s) + Cl2(g) at 25 °C is 0.99 eV, 40% under ωB97M-V's 1.66 (which uses the metal's measured sublimation), and optB88-vdW's is near it. So their growth, above all by the precursor alone, may be false or begin too cold. Any metal from the precursor by itself grows at this compound face's rates, though it would soon cover the face, so such growth may be false. In rev-vdW-DF2 CoCl2's dose is over 10,000 times its vapour pressure at 50 to 225 °C, so it would probably just condense there. The model doesn't let it, so any growth there may be false.", "optB88-vdW": 648.0}, {"member": "CoCp(CO)2", "note": "No temperature can be given in r²SCAN+rVV10 and RPBE. With shared crowding, 748 K. Any metal from the precursor by itself grows at this compound face's rates, though it would soon cover the face, so such growth may be false. The precursor's carbon has no sink in the model's main runs, so any that stays shuts the face, and limits the growth by assumption. A lack of deposition by the precursor alone, or a window's upper end, is therefore no sign that it's stable. In the other limit, if its carbon can also become graphite with no barrier, which may be too easy, the precursor alone first goes on depositing at 425 °C in rev-vdW-DF2. Only bare C atoms and chains become graphite, so any other fragments can jam the face, and delay that by over 100 K.", "rev-vdW-DF2": 848.0, "optB88-vdW": 748.0}, {"member": "CoCp2", "note": "No temperature can be given in rev-vdW-DF2, r²SCAN+rVV10 and RPBE. With shared crowding, 723 K. Any metal from the precursor by itself grows at this compound face's rates, though it would soon cover the face, so such growth may be false. The precursor's carbon has no sink in the model's main runs, so any that stays shuts the face, and limits the growth by assumption. A lack of deposition by the precursor alone, or a window's upper end, is therefore no sign that it's stable. In the other limit, if its carbon can also become graphite with no barrier, which may be too easy, the precursor alone first goes on depositing at 400 °C in rev-vdW-DF2. Only bare C atoms and chains become graphite, so any other fragments can jam the face, and delay that by over 100 K.", "optB88-vdW": 798.0}, {"member": "CoH(PF3)4", "note": "None up to 923 K in RPBE. With shared crowding, 873 K. Any metal from the precursor by itself grows at this compound face's rates, though it would soon cover the face, so such growth may be false.", "rev-vdW-DF2": 823.0, "optB88-vdW": 748.0}]}, {"quantity": "the lowest temperature at which one dose of the precursor by itself leaves a C atom a nm² in broken ligands, in K", "methods_and_checks": ["Our own mean-field simulations of thermal ALD on one face of the film, every 25 °C from 50 to 650 °C, with rate constants from plane-wave DFT: rev-vdW-DF2's structures and vibrations, and each functional's single points. Doses are 10 Pa of the precursor for 2 s and 100 Pa of each co-reactant for 10 s. optB88-vdW is close kin to rev-vdW-DF2, and RPBE has no dispersion, which can give a molecule a false barrier to landing. The model has only the film's own surface and buries free carbon only where a quantity says so, so it can miss the decomposition that ends a real window. It assumes that by-products never return, so that an uphill cycle can run, that a dose of Si or B limits itself, and that just one layer of a compound film can react in a cycle, and mixes freely. It also assumes that H and a co-reactant's own species don't crowd the precursor's, though in DFT's layers they do. Many windows rest on that, so a note gives rev-vdW-DF2's value with shared crowding where it differs. Each cycle has its own list of steps, whose choice can change a carbon-bearing precursor's growth hundreds of times, and decide whether there is any. A full layer can jam, since a step's products need their whole size in it, which can give a false lack of growth. Growth can be very sensitive to those sizes: making one residue 7% smaller cut one cycle's a hundredfold, and giving fragments that differ only in H their own sizes, in place of one, moved some onsets by over 200 K, in several functionals alike. Growth counts as the film's where it's near its composition, the precursor doesn't go on depositing with its residues, and no one foreign solid stays favoured, with over one atom a nm² of its foreign elements on the face, through all the doses (in unlimited growth, the precursor's) of the last cycle, or of most of the last ones where they swing. One usually is after some dose, so a real film may be impure. Growth doesn't count as self-limited where a longer dose of the precursor, or of a co-reactant with Al or Zn, was found to raise the deposit steeply, to several layers. All four functionals put every checked deposition from a halide, a carbonyl or RuO4 too far uphill, by about half of its enthalpy's mean size, so a lack of growth, or etching, may be false even where they agree. This model missed our pass mark against published processes (70% of each outcome right, and temperatures within 50 K, better than guessing their median and 75% in order). So did an earlier version, whose cases guided its changes. It ran at its own doses, on flat faces, and is fitted to no case, but wasn't built blind to any. Growth counted, self-limited or not, at any temperature that the paper tried, unless one foreign solid stayed favoured. The figures are rev-vdW-DF2's. Its new cases are too few for a pass. Of 6 processes that grew the metal, it grew it in 3, but all of those are just old cases with one more dose. In 6 that grew an oxide or a nitride, it grew no metal, but nothing else either. For 7 precursors, its temperatures of decomposition were a mean 219 K from the published ones (42% of the absolute temperature; +162 K with its sign), or 120 K (23%; +40 K) if their carbon can become graphite, against 85 K for guessing their median. Many of the published ones are only upper bounds, and one is disputed. On the old cases, which are no test of the changes, it grew the metal in 19 of the 24 that did (RPBE in 4, and rev-vdW-DF2 in 2 if every adsorbate crowds every other), and wrongly in 3 of the 11 that didn't. It was off by 78 K (16%; +58 K) in 18 lowest reported temperatures of growth, against 47 K for guessing, and by 267 K (50%; +255 K) in 8 of decomposition, or 126 K (24%; +37 K) with graphite, against 86 K. Temperatures outside 50 to 650 °C count as those ends, and without graphite 9 of the 15 precursors didn't decompose below 650 °C. Most of the processes that grew the metal burn the ligands of Ru, Rh or Ir, and none confirms the model's growth from a chloride, or of a silicide or an aluminide. The model also missed our pass mark on published processes for Co, Cu, Ni, Pt, W and four nitrides, with no silicide or aluminide among them. They were listed beforehand, but the model was then changed after runs on closely related cycles, and a few weren't calculated. In rev-vdW-DF2 it grew the metal in 13 of 15 that did (7 if every adsorbate crowds every other, and 4 in RPBE), though two of those were only a Cu precursor's own decomposition. The count stayed at 13 until more of nitrogen's steps were added, which made it 14, but that came after these results had been seen, so the gain is no test. It grew the metal in just 2 of 12 more that had been set aside as poorer tests. It grew a conducting nitride in 2 of 10 that did, and only from 450 °C. Of 28 that gave an oxide, another nitride or nothing, it wrongly grew the conductor in 11 (4 with that crowding), and nothing in 14. With O₂ or O₃ as the only co-reactant, all 12 processes of Co, Cu, Ni and W really gave oxides, but it gave the metal in 7. It was off by a mean 122 K (23% of the absolute temperature; +89 K with its sign) in 11 lowest reported temperatures of growth, most of all on the nitrides, against 79 K for guessing their median. In 11 temperatures of decomposition, many only bounds and none on Cu or Ni, it was off by 264 K (51%; +264 K), or 135 K (26%; +84 K) with graphite, against 66 K. Those figures count as 650 °C the 2 that didn't grow below that, and the 7 that didn't decompose (1 with graphite)."], "members": [{"member": "Co(CH2CHCH2)(CO)3", "note": "Any metal from the precursor by itself grows at this compound face's rates, though it would soon cover the face, so such growth may be false. The precursor's carbon has no sink in the model's main runs, so any that stays shuts the face, and limits the growth by assumption. A lack of deposition by the precursor alone, or a window's upper end, is therefore no sign that it's stable. In the other limit, if its carbon can also become graphite with no barrier, which may be too easy, the precursor alone first goes on depositing at 200 °C in rev-vdW-DF2. Only bare C atoms and chains become graphite, so any other fragments can jam the face, and delay that by over 100 K.", "rev-vdW-DF2": 398.0, "r²SCAN+rVV10": 423.0, "optB88-vdW": 398.0, "RPBE": 398.0}, {"member": "Co(CO)3(NO)", "note": "None up to 923 K in rev-vdW-DF2, r²SCAN+rVV10, optB88-vdW and RPBE. Any metal from the precursor by itself grows at this compound face's rates, though it would soon cover the face, so such growth may be false. The precursor's carbon has no sink in the model's main runs, so any that stays shuts the face, and limits the growth by assumption. A lack of deposition by the precursor alone, or a window's upper end, is therefore no sign that it's stable. In the other limit, if its carbon can also become graphite with no barrier, which may be too easy, the precursor alone first goes on depositing at 200 °C in rev-vdW-DF2. Only bare C atoms and chains become graphite, so any other fragments can jam the face, and delay that by over 100 K. Near or below the simulated amounts of N* and O*, DFT's layers rebuild the face or react, so their saturation is unsure, and a real face may go on reacting."}, {"member": "Co(Me-amd)2", "note": "Perhaps lower in rev-vdW-DF2, r²SCAN+rVV10 and optB88-vdW. Any metal from the precursor by itself grows at this compound face's rates, though it would soon cover the face, so such growth may be false. As the precursor lands, a ligand already lets go of much of its hold on the metal, so its binding includes that, and its first barriers aren't those of the whole molecule. Whether a search finds such a form is partly chance, and can make similar precursors' binding differ by over 2 eV. The precursor's carbon has no sink in the model's main runs, so any that stays shuts the face, and limits the growth by assumption. A lack of deposition by the precursor alone, or a window's upper end, is therefore no sign that it's stable. In the other limit, if its carbon can also become graphite with no barrier, which may be too easy, the precursor alone first goes on depositing at 50 °C in rev-vdW-DF2. Only bare C atoms and chains become graphite, so any other fragments can jam the face, and delay that by over 100 K. Each functional takes free Co(Me-amd)2 at its own lowest spin, with 1 unpaired electron in rev-vdW-DF2, but 3 in r²SCAN+rVV10. On the face they all began from rev-vdW-DF2's spin, so one that favours another may bind it too weakly, by up to several tenths of an eV.", "rev-vdW-DF2": 323.0, "r²SCAN+rVV10": 323.0, "optB88-vdW": 323.0, "RPBE": 348.0}, {"member": "Co(acac)2", "note": "None up to 923 K in RPBE. Perhaps lower in rev-vdW-DF2, r²SCAN+rVV10 and optB88-vdW. Any metal from the precursor by itself grows at this compound face's rates, though it would soon cover the face, so such growth may be false. The precursor's carbon has no sink in the model's main runs, so any that stays shuts the face, and limits the growth by assumption. A lack of deposition by the precursor alone, or a window's upper end, is therefore no sign that it's stable. In the other limit, if its carbon can also become graphite with no barrier, which may be too easy, the precursor alone still stops up to 650 °C in rev-vdW-DF2. Other residues, or fragments that don't reach bare C, can still shut the face, so that is no sign of stability either. Each functional takes free Co(acac)2 at its own lowest spin, with 1 unpaired electron in rev-vdW-DF2, but 3 in r²SCAN+rVV10. On the face they all began from rev-vdW-DF2's spin, so one that favours another may bind it too weakly, by up to several tenths of an eV.", "rev-vdW-DF2": 323.0, "r²SCAN+rVV10": 323.0, "optB88-vdW": 323.0}, {"member": "Co(acac)3", "note": "None up to 923 K in RPBE. Perhaps lower in rev-vdW-DF2, r²SCAN+rVV10 and optB88-vdW. The precursor's carbon has no sink in the model's main runs, so any that stays shuts the face, and limits the growth by assumption. A lack of deposition by the precursor alone, or a window's upper end, is therefore no sign that it's stable. In the other limit, if its carbon can also become graphite with no barrier, which may be too easy, the precursor alone first goes on depositing at 325 °C in rev-vdW-DF2. Only bare C atoms and chains become graphite, so any other fragments can jam the face, and delay that by over 100 K.", "rev-vdW-DF2": 323.0, "r²SCAN+rVV10": 323.0, "optB88-vdW": 323.0}, {"member": "Co(iPr-amd)2", "note": "None up to 923 K in RPBE. Perhaps lower in rev-vdW-DF2, r²SCAN+rVV10 and optB88-vdW. Any metal from the precursor by itself grows at this compound face's rates, though it would soon cover the face, so such growth may be false. As the precursor lands, a ligand already lets go of much of its hold on the metal, so its binding includes that, and its first barriers aren't those of the whole molecule. Whether a search finds such a form is partly chance, and can make similar precursors' binding differ by over 2 eV. The precursor's carbon has no sink in the model's main runs, so any that stays shuts the face, and limits the growth by assumption. A lack of deposition by the precursor alone, or a window's upper end, is therefore no sign that it's stable. In the other limit, if its carbon can also become graphite with no barrier, which may be too easy, the precursor alone first goes on depositing at 100 °C in rev-vdW-DF2. Only bare C atoms and chains become graphite, so any other fragments can jam the face, and delay that by over 100 K. Each functional takes free Co(iPr-amd)2 at its own lowest spin, with 1 unpaired electron in rev-vdW-DF2, but 3 in r²SCAN+rVV10 and 3 in RPBE. On the face they all began from rev-vdW-DF2's spin, so one that favours another may bind it too weakly, by up to several tenths of an eV.", "rev-vdW-DF2": 323.0, "r²SCAN+rVV10": 323.0, "optB88-vdW": 323.0}, {"member": "Co(iPr-dad)2", "note": "None up to 923 K in RPBE. Perhaps lower in rev-vdW-DF2, r²SCAN+rVV10 and optB88-vdW. At 525 to 550 °C in optB88-vdW the deposit rises in step with the precursor's dose, though the precursor alone deposits almost nothing. That run has only the shared steps, and may crowd the precursor's own O, N or Si differently, so either result may be false. The precursor's carbon has no sink in the model's main runs, so any that stays shuts the face, and limits the growth by assumption. A lack of deposition by the precursor alone, or a window's upper end, is therefore no sign that it's stable. In the other limit, if its carbon can also become graphite with no barrier, which may be too easy, the precursor alone first goes on depositing at 275 °C in rev-vdW-DF2. Only bare C atoms and chains become graphite, so any other fragments can jam the face, and delay that by over 100 K.", "rev-vdW-DF2": 323.0, "r²SCAN+rVV10": 323.0, "optB88-vdW": 323.0}, {"member": "Co(tmeda)Cl2", "note": "None up to 923 K in RPBE. Any metal from the precursor by itself grows at this compound face's rates, though it would soon cover the face, so such growth may be false. As the precursor lands, a ligand already lets go of much of its hold on the metal, so its binding includes that, and its first barriers aren't those of the whole molecule. Whether a search finds such a form is partly chance, and can make similar precursors' binding differ by over 2 eV. The precursor's carbon has no sink in the model's main runs, so any that stays shuts the face, and limits the growth by assumption. A lack of deposition by the precursor alone, or a window's upper end, is therefore no sign that it's stable. In the other limit, if its carbon can also become graphite with no barrier, which may be too easy, the precursor alone first goes on depositing at 525 °C in rev-vdW-DF2. Only bare C atoms and chains become graphite, so any other fragments can jam the face, and delay that by over 100 K.", "rev-vdW-DF2": 423.0, "optB88-vdW": 473.0}, {"member": "Co2(CO)8", "note": "None up to 923 K in rev-vdW-DF2, r²SCAN+rVV10, optB88-vdW and RPBE. Any metal from the precursor by itself grows at this compound face's rates, though it would soon cover the face, so such growth may be false. The precursor's carbon has no sink in the model's main runs, so any that stays shuts the face, and limits the growth by assumption. A lack of deposition by the precursor alone, or a window's upper end, is therefore no sign that it's stable. In the other limit, if its carbon can also become graphite with no barrier, which may be too easy, the precursor alone first goes on depositing at 125 °C in rev-vdW-DF2. Only bare C atoms and chains become graphite, so any other fragments can jam the face, and delay that by over 100 K."}, {"member": "CoCp(CO)2", "note": "Perhaps lower in rev-vdW-DF2, r²SCAN+rVV10, optB88-vdW and RPBE. Any metal from the precursor by itself grows at this compound face's rates, though it would soon cover the face, so such growth may be false. The precursor's carbon has no sink in the model's main runs, so any that stays shuts the face, and limits the growth by assumption. A lack of deposition by the precursor alone, or a window's upper end, is therefore no sign that it's stable. In the other limit, if its carbon can also become graphite with no barrier, which may be too easy, the precursor alone first goes on depositing at 425 °C in rev-vdW-DF2. Only bare C atoms and chains become graphite, so any other fragments can jam the face, and delay that by over 100 K.", "rev-vdW-DF2": 323.0, "r²SCAN+rVV10": 323.0, "optB88-vdW": 323.0, "RPBE": 323.0}, {"member": "CoCp2", "note": "Perhaps lower in rev-vdW-DF2, r²SCAN+rVV10 and optB88-vdW. Any metal from the precursor by itself grows at this compound face's rates, though it would soon cover the face, so such growth may be false. The precursor's carbon has no sink in the model's main runs, so any that stays shuts the face, and limits the growth by assumption. A lack of deposition by the precursor alone, or a window's upper end, is therefore no sign that it's stable. In the other limit, if its carbon can also become graphite with no barrier, which may be too easy, the precursor alone first goes on depositing at 400 °C in rev-vdW-DF2. Only bare C atoms and chains become graphite, so any other fragments can jam the face, and delay that by over 100 K.", "rev-vdW-DF2": 323.0, "r²SCAN+rVV10": 323.0, "optB88-vdW": 323.0, "RPBE": 848.0}]}, {"quantity": "the lowest temperature at which the precursor by itself goes on depositing if its carbon can also become graphite with no barrier, in K", "methods_and_checks": ["Our own mean-field simulations of thermal ALD on one face of the film, every 25 °C from 50 to 650 °C, with rate constants from plane-wave DFT: rev-vdW-DF2's structures and vibrations, and each functional's single points. Doses are 10 Pa of the precursor for 2 s and 100 Pa of each co-reactant for 10 s. optB88-vdW is close kin to rev-vdW-DF2, and RPBE has no dispersion, which can give a molecule a false barrier to landing. The model has only the film's own surface and buries free carbon only where a quantity says so, so it can miss the decomposition that ends a real window. It assumes that by-products never return, so that an uphill cycle can run, that a dose of Si or B limits itself, and that just one layer of a compound film can react in a cycle, and mixes freely. It also assumes that H and a co-reactant's own species don't crowd the precursor's, though in DFT's layers they do. Many windows rest on that, so a note gives rev-vdW-DF2's value with shared crowding where it differs. Each cycle has its own list of steps, whose choice can change a carbon-bearing precursor's growth hundreds of times, and decide whether there is any. A full layer can jam, since a step's products need their whole size in it, which can give a false lack of growth. Growth can be very sensitive to those sizes: making one residue 7% smaller cut one cycle's a hundredfold, and giving fragments that differ only in H their own sizes, in place of one, moved some onsets by over 200 K, in several functionals alike. Growth counts as the film's where it's near its composition, the precursor doesn't go on depositing with its residues, and no one foreign solid stays favoured, with over one atom a nm² of its foreign elements on the face, through all the doses (in unlimited growth, the precursor's) of the last cycle, or of most of the last ones where they swing. One usually is after some dose, so a real film may be impure. Growth doesn't count as self-limited where a longer dose of the precursor, or of a co-reactant with Al or Zn, was found to raise the deposit steeply, to several layers. All four functionals put every checked deposition from a halide, a carbonyl or RuO4 too far uphill, by about half of its enthalpy's mean size, so a lack of growth, or etching, may be false even where they agree. This model missed our pass mark against published processes (70% of each outcome right, and temperatures within 50 K, better than guessing their median and 75% in order). So did an earlier version, whose cases guided its changes. It ran at its own doses, on flat faces, and is fitted to no case, but wasn't built blind to any. Growth counted, self-limited or not, at any temperature that the paper tried, unless one foreign solid stayed favoured. The figures are rev-vdW-DF2's. Its new cases are too few for a pass. Of 6 processes that grew the metal, it grew it in 3, but all of those are just old cases with one more dose. In 6 that grew an oxide or a nitride, it grew no metal, but nothing else either. For 7 precursors, its temperatures of decomposition were a mean 219 K from the published ones (42% of the absolute temperature; +162 K with its sign), or 120 K (23%; +40 K) if their carbon can become graphite, against 85 K for guessing their median. Many of the published ones are only upper bounds, and one is disputed. On the old cases, which are no test of the changes, it grew the metal in 19 of the 24 that did (RPBE in 4, and rev-vdW-DF2 in 2 if every adsorbate crowds every other), and wrongly in 3 of the 11 that didn't. It was off by 78 K (16%; +58 K) in 18 lowest reported temperatures of growth, against 47 K for guessing, and by 267 K (50%; +255 K) in 8 of decomposition, or 126 K (24%; +37 K) with graphite, against 86 K. Temperatures outside 50 to 650 °C count as those ends, and without graphite 9 of the 15 precursors didn't decompose below 650 °C. Most of the processes that grew the metal burn the ligands of Ru, Rh or Ir, and none confirms the model's growth from a chloride, or of a silicide or an aluminide. The model also missed our pass mark on published processes for Co, Cu, Ni, Pt, W and four nitrides, with no silicide or aluminide among them. They were listed beforehand, but the model was then changed after runs on closely related cycles, and a few weren't calculated. In rev-vdW-DF2 it grew the metal in 13 of 15 that did (7 if every adsorbate crowds every other, and 4 in RPBE), though two of those were only a Cu precursor's own decomposition. The count stayed at 13 until more of nitrogen's steps were added, which made it 14, but that came after these results had been seen, so the gain is no test. It grew the metal in just 2 of 12 more that had been set aside as poorer tests. It grew a conducting nitride in 2 of 10 that did, and only from 450 °C. Of 28 that gave an oxide, another nitride or nothing, it wrongly grew the conductor in 11 (4 with that crowding), and nothing in 14. With O₂ or O₃ as the only co-reactant, all 12 processes of Co, Cu, Ni and W really gave oxides, but it gave the metal in 7. It was off by a mean 122 K (23% of the absolute temperature; +89 K with its sign) in 11 lowest reported temperatures of growth, most of all on the nitrides, against 79 K for guessing their median. In 11 temperatures of decomposition, many only bounds and none on Cu or Ni, it was off by 264 K (51%; +264 K), or 135 K (26%; +84 K) with graphite, against 66 K. Those figures count as 650 °C the 2 that didn't grow below that, and the 7 that didn't decompose (1 with graphite)."], "members": [{"member": "Co(CH2CHCH2)(CO)3", "note": "Any metal from the precursor by itself grows at this compound face's rates, though it would soon cover the face, so such growth may be false. The precursor's carbon has no sink in the model's main runs, so any that stays shuts the face, and limits the growth by assumption. A lack of deposition by the precursor alone, or a window's upper end, is therefore no sign that it's stable. In the other limit, if its carbon can also become graphite with no barrier, which may be too easy, the precursor alone first goes on depositing at 200 °C in rev-vdW-DF2. Only bare C atoms and chains become graphite, so any other fragments can jam the face, and delay that by over 100 K.", "rev-vdW-DF2": 473.0, "optB88-vdW": 473.0, "RPBE": 523.0}, {"member": "Co(CO)3(NO)", "note": "Any metal from the precursor by itself grows at this compound face's rates, though it would soon cover the face, so such growth may be false. The precursor's carbon has no sink in the model's main runs, so any that stays shuts the face, and limits the growth by assumption. A lack of deposition by the precursor alone, or a window's upper end, is therefore no sign that it's stable. In the other limit, if its carbon can also become graphite with no barrier, which may be too easy, the precursor alone first goes on depositing at 200 °C in rev-vdW-DF2. Only bare C atoms and chains become graphite, so any other fragments can jam the face, and delay that by over 100 K. Near or below the simulated amounts of N* and O*, DFT's layers rebuild the face or react, so their saturation is unsure, and a real face may go on reacting.", "rev-vdW-DF2": 473.0, "r²SCAN+rVV10": 473.0, "RPBE": 598.0}, {"member": "Co(Me-amd)2", "note": "Perhaps lower in rev-vdW-DF2, optB88-vdW and RPBE. With shared crowding, 348 K. Any metal from the precursor by itself grows at this compound face's rates, though it would soon cover the face, so such growth may be false. As the precursor lands, a ligand already lets go of much of its hold on the metal, so its binding includes that, and its first barriers aren't those of the whole molecule. Whether a search finds such a form is partly chance, and can make similar precursors' binding differ by over 2 eV. The precursor's carbon has no sink in the model's main runs, so any that stays shuts the face, and limits the growth by assumption. A lack of deposition by the precursor alone, or a window's upper end, is therefore no sign that it's stable. In the other limit, if its carbon can also become graphite with no barrier, which may be too easy, the precursor alone first goes on depositing at 50 °C in rev-vdW-DF2. Only bare C atoms and chains become graphite, so any other fragments can jam the face, and delay that by over 100 K. Each functional takes free Co(Me-amd)2 at its own lowest spin, with 1 unpaired electron in rev-vdW-DF2, but 3 in r²SCAN+rVV10. On the face they all began from rev-vdW-DF2's spin, so one that favours another may bind it too weakly, by up to several tenths of an eV.", "rev-vdW-DF2": 323.0, "r²SCAN+rVV10": 423.0, "optB88-vdW": 323.0, "RPBE": 323.0}, {"member": "Co(acac)2", "note": "No temperature can be given in rev-vdW-DF2, r²SCAN+rVV10, optB88-vdW and RPBE. With shared crowding, 598 K. Any metal from the precursor by itself grows at this compound face's rates, though it would soon cover the face, so such growth may be false. The precursor's carbon has no sink in the model's main runs, so any that stays shuts the face, and limits the growth by assumption. A lack of deposition by the precursor alone, or a window's upper end, is therefore no sign that it's stable. In the other limit, if its carbon can also become graphite with no barrier, which may be too easy, the precursor alone still stops up to 650 °C in rev-vdW-DF2. Other residues, or fragments that don't reach bare C, can still shut the face, so that is no sign of stability either. Each functional takes free Co(acac)2 at its own lowest spin, with 1 unpaired electron in rev-vdW-DF2, but 3 in r²SCAN+rVV10. On the face they all began from rev-vdW-DF2's spin, so one that favours another may bind it too weakly, by up to several tenths of an eV."}, {"member": "Co(acac)3", "note": "No temperature can be given in RPBE. The precursor's carbon has no sink in the model's main runs, so any that stays shuts the face, and limits the growth by assumption. A lack of deposition by the precursor alone, or a window's upper end, is therefore no sign that it's stable. In the other limit, if its carbon can also become graphite with no barrier, which may be too easy, the precursor alone first goes on depositing at 325 °C in rev-vdW-DF2. Only bare C atoms and chains become graphite, so any other fragments can jam the face, and delay that by over 100 K.", "rev-vdW-DF2": 598.0, "r²SCAN+rVV10": 923.0, "optB88-vdW": 923.0}, {"member": "Co(iPr-amd)2", "note": "No temperature can be given in RPBE. Any metal from the precursor by itself grows at this compound face's rates, though it would soon cover the face, so such growth may be false. As the precursor lands, a ligand already lets go of much of its hold on the metal, so its binding includes that, and its first barriers aren't those of the whole molecule. Whether a search finds such a form is partly chance, and can make similar precursors' binding differ by over 2 eV. The precursor's carbon has no sink in the model's main runs, so any that stays shuts the face, and limits the growth by assumption. A lack of deposition by the precursor alone, or a window's upper end, is therefore no sign that it's stable. In the other limit, if its carbon can also become graphite with no barrier, which may be too easy, the precursor alone first goes on depositing at 100 °C in rev-vdW-DF2. Only bare C atoms and chains become graphite, so any other fragments can jam the face, and delay that by over 100 K. Each functional takes free Co(iPr-amd)2 at its own lowest spin, with 1 unpaired electron in rev-vdW-DF2, but 3 in r²SCAN+rVV10 and 3 in RPBE. On the face they all began from rev-vdW-DF2's spin, so one that favours another may bind it too weakly, by up to several tenths of an eV.", "rev-vdW-DF2": 373.0, "optB88-vdW": 598.0}, {"member": "Co(iPr-dad)2", "note": "No temperature can be given in RPBE. At 525 to 550 °C in optB88-vdW the deposit rises in step with the precursor's dose, though the precursor alone deposits almost nothing. That run has only the shared steps, and may crowd the precursor's own O, N or Si differently, so either result may be false. The precursor's carbon has no sink in the model's main runs, so any that stays shuts the face, and limits the growth by assumption. A lack of deposition by the precursor alone, or a window's upper end, is therefore no sign that it's stable. In the other limit, if its carbon can also become graphite with no barrier, which may be too easy, the precursor alone first goes on depositing at 275 °C in rev-vdW-DF2. Only bare C atoms and chains become graphite, so any other fragments can jam the face, and delay that by over 100 K.", "rev-vdW-DF2": 548.0, "r²SCAN+rVV10": 573.0, "optB88-vdW": 573.0}, {"member": "Co(tmeda)Cl2", "note": "Any metal from the precursor by itself grows at this compound face's rates, though it would soon cover the face, so such growth may be false. As the precursor lands, a ligand already lets go of much of its hold on the metal, so its binding includes that, and its first barriers aren't those of the whole molecule. Whether a search finds such a form is partly chance, and can make similar precursors' binding differ by over 2 eV. The precursor's carbon has no sink in the model's main runs, so any that stays shuts the face, and limits the growth by assumption. A lack of deposition by the precursor alone, or a window's upper end, is therefore no sign that it's stable. In the other limit, if its carbon can also become graphite with no barrier, which may be too easy, the precursor alone first goes on depositing at 525 °C in rev-vdW-DF2. Only bare C atoms and chains become graphite, so any other fragments can jam the face, and delay that by over 100 K.", "rev-vdW-DF2": 798.0, "r²SCAN+rVV10": 773.0, "optB88-vdW": 823.0, "RPBE": 873.0}, {"member": "Co2(CO)8", "note": "Perhaps lower in RPBE. Any metal from the precursor by itself grows at this compound face's rates, though it would soon cover the face, so such growth may be false. The precursor's carbon has no sink in the model's main runs, so any that stays shuts the face, and limits the growth by assumption. A lack of deposition by the precursor alone, or a window's upper end, is therefore no sign that it's stable. In the other limit, if its carbon can also become graphite with no barrier, which may be too easy, the precursor alone first goes on depositing at 125 °C in rev-vdW-DF2. Only bare C atoms and chains become graphite, so any other fragments can jam the face, and delay that by over 100 K.", "rev-vdW-DF2": 398.0, "r²SCAN+rVV10": 398.0, "optB88-vdW": 398.0, "RPBE": 323.0}, {"member": "CoCp(CO)2", "note": "Any metal from the precursor by itself grows at this compound face's rates, though it would soon cover the face, so such growth may be false. The precursor's carbon has no sink in the model's main runs, so any that stays shuts the face, and limits the growth by assumption. A lack of deposition by the precursor alone, or a window's upper end, is therefore no sign that it's stable. In the other limit, if its carbon can also become graphite with no barrier, which may be too easy, the precursor alone first goes on depositing at 425 °C in rev-vdW-DF2. Only bare C atoms and chains become graphite, so any other fragments can jam the face, and delay that by over 100 K.", "rev-vdW-DF2": 698.0, "r²SCAN+rVV10": 723.0, "optB88-vdW": 673.0, "RPBE": 598.0}, {"member": "CoCp2", "note": "With shared crowding, 648 K. Any metal from the precursor by itself grows at this compound face's rates, though it would soon cover the face, so such growth may be false. The precursor's carbon has no sink in the model's main runs, so any that stays shuts the face, and limits the growth by assumption. A lack of deposition by the precursor alone, or a window's upper end, is therefore no sign that it's stable. In the other limit, if its carbon can also become graphite with no barrier, which may be too easy, the precursor alone first goes on depositing at 400 °C in rev-vdW-DF2. Only bare C atoms and chains become graphite, so any other fragments can jam the face, and delay that by over 100 K.", "rev-vdW-DF2": 673.0, "r²SCAN+rVV10": 723.0, "optB88-vdW": 648.0, "RPBE": 923.0}]}, {"quantity": "the width of the film's window of self-limited growth up to 400 °C, in K (25 for each temperature in it)", "methods_and_checks": ["Our own mean-field simulations of thermal ALD on one face of the film, every 25 °C from 50 to 650 °C, with rate constants from plane-wave DFT: rev-vdW-DF2's structures and vibrations, and each functional's single points. Doses are 10 Pa of the precursor for 2 s and 100 Pa of each co-reactant for 10 s. optB88-vdW is close kin to rev-vdW-DF2, and RPBE has no dispersion, which can give a molecule a false barrier to landing. The model has only the film's own surface and buries free carbon only where a quantity says so, so it can miss the decomposition that ends a real window. It assumes that by-products never return, so that an uphill cycle can run, that a dose of Si or B limits itself, and that just one layer of a compound film can react in a cycle, and mixes freely. It also assumes that H and a co-reactant's own species don't crowd the precursor's, though in DFT's layers they do. Many windows rest on that, so a note gives rev-vdW-DF2's value with shared crowding where it differs. Each cycle has its own list of steps, whose choice can change a carbon-bearing precursor's growth hundreds of times, and decide whether there is any. A full layer can jam, since a step's products need their whole size in it, which can give a false lack of growth. Growth can be very sensitive to those sizes: making one residue 7% smaller cut one cycle's a hundredfold, and giving fragments that differ only in H their own sizes, in place of one, moved some onsets by over 200 K, in several functionals alike. Growth counts as the film's where it's near its composition, the precursor doesn't go on depositing with its residues, and no one foreign solid stays favoured, with over one atom a nm² of its foreign elements on the face, through all the doses (in unlimited growth, the precursor's) of the last cycle, or of most of the last ones where they swing. One usually is after some dose, so a real film may be impure. Growth doesn't count as self-limited where a longer dose of the precursor, or of a co-reactant with Al or Zn, was found to raise the deposit steeply, to several layers. All four functionals put every checked deposition from a halide, a carbonyl or RuO4 too far uphill, by about half of its enthalpy's mean size, so a lack of growth, or etching, may be false even where they agree. This model missed our pass mark against published processes (70% of each outcome right, and temperatures within 50 K, better than guessing their median and 75% in order). So did an earlier version, whose cases guided its changes. It ran at its own doses, on flat faces, and is fitted to no case, but wasn't built blind to any. Growth counted, self-limited or not, at any temperature that the paper tried, unless one foreign solid stayed favoured. The figures are rev-vdW-DF2's. Its new cases are too few for a pass. Of 6 processes that grew the metal, it grew it in 3, but all of those are just old cases with one more dose. In 6 that grew an oxide or a nitride, it grew no metal, but nothing else either. For 7 precursors, its temperatures of decomposition were a mean 219 K from the published ones (42% of the absolute temperature; +162 K with its sign), or 120 K (23%; +40 K) if their carbon can become graphite, against 85 K for guessing their median. Many of the published ones are only upper bounds, and one is disputed. On the old cases, which are no test of the changes, it grew the metal in 19 of the 24 that did (RPBE in 4, and rev-vdW-DF2 in 2 if every adsorbate crowds every other), and wrongly in 3 of the 11 that didn't. It was off by 78 K (16%; +58 K) in 18 lowest reported temperatures of growth, against 47 K for guessing, and by 267 K (50%; +255 K) in 8 of decomposition, or 126 K (24%; +37 K) with graphite, against 86 K. Temperatures outside 50 to 650 °C count as those ends, and without graphite 9 of the 15 precursors didn't decompose below 650 °C. Most of the processes that grew the metal burn the ligands of Ru, Rh or Ir, and none confirms the model's growth from a chloride, or of a silicide or an aluminide. The model also missed our pass mark on published processes for Co, Cu, Ni, Pt, W and four nitrides, with no silicide or aluminide among them. They were listed beforehand, but the model was then changed after runs on closely related cycles, and a few weren't calculated. In rev-vdW-DF2 it grew the metal in 13 of 15 that did (7 if every adsorbate crowds every other, and 4 in RPBE), though two of those were only a Cu precursor's own decomposition. The count stayed at 13 until more of nitrogen's steps were added, which made it 14, but that came after these results had been seen, so the gain is no test. It grew the metal in just 2 of 12 more that had been set aside as poorer tests. It grew a conducting nitride in 2 of 10 that did, and only from 450 °C. Of 28 that gave an oxide, another nitride or nothing, it wrongly grew the conductor in 11 (4 with that crowding), and nothing in 14. With O₂ or O₃ as the only co-reactant, all 12 processes of Co, Cu, Ni and W really gave oxides, but it gave the metal in 7. It was off by a mean 122 K (23% of the absolute temperature; +89 K with its sign) in 11 lowest reported temperatures of growth, most of all on the nitrides, against 79 K for guessing their median. In 11 temperatures of decomposition, many only bounds and none on Cu or Ni, it was off by 264 K (51%; +264 K), or 135 K (26%; +84 K) with graphite, against 66 K. Those figures count as 650 °C the 2 that didn't grow below that, and the 7 that didn't decompose (1 with graphite)."], "members": [{"member": "Co(CH2CHCH2)(CO)3", "note": "Any metal from the precursor by itself grows at this compound face's rates, though it would soon cover the face, so such growth may be false. The precursor's carbon has no sink in the model's main runs, so any that stays shuts the face, and limits the growth by assumption. A lack of deposition by the precursor alone, or a window's upper end, is therefore no sign that it's stable. In the other limit, if its carbon can also become graphite with no barrier, which may be too easy, the precursor alone first goes on depositing at 200 °C in rev-vdW-DF2. Only bare C atoms and chains become graphite, so any other fragments can jam the face, and delay that by over 100 K. Growth counts as self-limited at 375 to 500 °C in RPBE, though it's unlimited at a lower temperature. Only thresholds tell the two apart, so it may still rise in step with the dose. ", "rev-vdW-DF2": 0.0, "r²SCAN+rVV10": 0.0, "optB88-vdW": 0.0, "RPBE": 0.0}, {"member": "Co(CO)3(NO)", "note": "Any metal from the precursor by itself grows at this compound face's rates, though it would soon cover the face, so such growth may be false. The precursor's carbon has no sink in the model's main runs, so any that stays shuts the face, and limits the growth by assumption. A lack of deposition by the precursor alone, or a window's upper end, is therefore no sign that it's stable. In the other limit, if its carbon can also become graphite with no barrier, which may be too easy, the precursor alone first goes on depositing at 200 °C in rev-vdW-DF2. Only bare C atoms and chains become graphite, so any other fragments can jam the face, and delay that by over 100 K. Growth counts as self-limited at 250 to 575 °C in RPBE, though it's unlimited at a lower temperature. Only thresholds tell the two apart, so it may still rise in step with the dose. Growth counts as self-limited at 325 to 400 °C in rev-vdW-DF2; 400 to 450 °C in optB88-vdW, but may not be saturated, since at up to 100 K less the deposit rises steeply with a longer dose. At 150 °C in optB88-vdW the cycles don't settle, but swing, and their mean is given. Such swings need the model's uniform layer, and may not be real. In rev-vdW-DF2 at 225 to 400 °C a dose converts or removes nearly all of the main solid in the one layer within reach, so with a deeper reach it might go on. Near or below the simulated amounts of N* and O*, DFT's layers rebuild the face or react, so their saturation is unsure, and a real face may go on reacting.", "rev-vdW-DF2": 0.0, "r²SCAN+rVV10": 0.0, "optB88-vdW": 0.0, "RPBE": 0.0}, {"member": "Co(Me-amd)2", "note": "Any metal from the precursor by itself grows at this compound face's rates, though it would soon cover the face, so such growth may be false. As the precursor lands, a ligand already lets go of much of its hold on the metal, so its binding includes that, and its first barriers aren't those of the whole molecule. Whether a search finds such a form is partly chance, and can make similar precursors' binding differ by over 2 eV. The precursor's carbon has no sink in the model's main runs, so any that stays shuts the face, and limits the growth by assumption. A lack of deposition by the precursor alone, or a window's upper end, is therefore no sign that it's stable. In the other limit, if its carbon can also become graphite with no barrier, which may be too easy, the precursor alone first goes on depositing at 50 °C in rev-vdW-DF2. Only bare C atoms and chains become graphite, so any other fragments can jam the face, and delay that by over 100 K. Each functional takes free Co(Me-amd)2 at its own lowest spin, with 1 unpaired electron in rev-vdW-DF2, but 3 in r²SCAN+rVV10. On the face they all began from rev-vdW-DF2's spin, so one that favours another may bind it too weakly, by up to several tenths of an eV. In rev-vdW-DF2 at 125 to 200 °C a dose converts or removes nearly all of the main solid in the one layer within reach, so with a deeper reach it might go on.", "rev-vdW-DF2": 0.0, "r²SCAN+rVV10": 0.0, "optB88-vdW": 0.0, "RPBE": 0.0}, {"member": "Co(acac)2", "note": "Any metal from the precursor by itself grows at this compound face's rates, though it would soon cover the face, so such growth may be false. The precursor's carbon has no sink in the model's main runs, so any that stays shuts the face, and limits the growth by assumption. A lack of deposition by the precursor alone, or a window's upper end, is therefore no sign that it's stable. In the other limit, if its carbon can also become graphite with no barrier, which may be too easy, the precursor alone still stops up to 650 °C in rev-vdW-DF2. Other residues, or fragments that don't reach bare C, can still shut the face, so that is no sign of stability either. Each functional takes free Co(acac)2 at its own lowest spin, with 1 unpaired electron in rev-vdW-DF2, but 3 in r²SCAN+rVV10. On the face they all began from rev-vdW-DF2's spin, so one that favours another may bind it too weakly, by up to several tenths of an eV. ", "rev-vdW-DF2": 0.0, "r²SCAN+rVV10": 0.0, "optB88-vdW": 0.0, "RPBE": 0.0}, {"member": "Co(acac)3", "note": "The precursor's carbon has no sink in the model's main runs, so any that stays shuts the face, and limits the growth by assumption. A lack of deposition by the precursor alone, or a window's upper end, is therefore no sign that it's stable. In the other limit, if its carbon can also become graphite with no barrier, which may be too easy, the precursor alone first goes on depositing at 325 °C in rev-vdW-DF2. Only bare C atoms and chains become graphite, so any other fragments can jam the face, and delay that by over 100 K.", "rev-vdW-DF2": 0.0, "r²SCAN+rVV10": 0.0, "optB88-vdW": 0.0, "RPBE": 0.0}, {"member": "Co(iPr-amd)2", "note": "Any metal from the precursor by itself grows at this compound face's rates, though it would soon cover the face, so such growth may be false. As the precursor lands, a ligand already lets go of much of its hold on the metal, so its binding includes that, and its first barriers aren't those of the whole molecule. Whether a search finds such a form is partly chance, and can make similar precursors' binding differ by over 2 eV. The precursor's carbon has no sink in the model's main runs, so any that stays shuts the face, and limits the growth by assumption. A lack of deposition by the precursor alone, or a window's upper end, is therefore no sign that it's stable. In the other limit, if its carbon can also become graphite with no barrier, which may be too easy, the precursor alone first goes on depositing at 100 °C in rev-vdW-DF2. Only bare C atoms and chains become graphite, so any other fragments can jam the face, and delay that by over 100 K. Each functional takes free Co(iPr-amd)2 at its own lowest spin, with 1 unpaired electron in rev-vdW-DF2, but 3 in r²SCAN+rVV10 and 3 in RPBE. On the face they all began from rev-vdW-DF2's spin, so one that favours another may bind it too weakly, by up to several tenths of an eV.", "rev-vdW-DF2": 0.0, "r²SCAN+rVV10": 0.0, "optB88-vdW": 0.0, "RPBE": 0.0}, {"member": "Co(iPr-dad)2", "note": "At 525 to 550 °C in optB88-vdW the deposit rises in step with the precursor's dose, though the precursor alone deposits almost nothing. That run has only the shared steps, and may crowd the precursor's own O, N or Si differently, so either result may be false. The precursor's carbon has no sink in the model's main runs, so any that stays shuts the face, and limits the growth by assumption. A lack of deposition by the precursor alone, or a window's upper end, is therefore no sign that it's stable. In the other limit, if its carbon can also become graphite with no barrier, which may be too easy, the precursor alone first goes on depositing at 275 °C in rev-vdW-DF2. Only bare C atoms and chains become graphite, so any other fragments can jam the face, and delay that by over 100 K. Growth counts as self-limited at 575 to 600 °C in optB88-vdW, but may not be saturated, since at up to 100 K less the deposit rises steeply with a longer dose.", "rev-vdW-DF2": 0.0, "r²SCAN+rVV10": 0.0, "optB88-vdW": 0.0, "RPBE": 0.0}, {"member": "Co(tmeda)Cl2", "note": "Any metal from the precursor by itself grows at this compound face's rates, though it would soon cover the face, so such growth may be false. As the precursor lands, a ligand already lets go of much of its hold on the metal, so its binding includes that, and its first barriers aren't those of the whole molecule. Whether a search finds such a form is partly chance, and can make similar precursors' binding differ by over 2 eV. The precursor's carbon has no sink in the model's main runs, so any that stays shuts the face, and limits the growth by assumption. A lack of deposition by the precursor alone, or a window's upper end, is therefore no sign that it's stable. In the other limit, if its carbon can also become graphite with no barrier, which may be too easy, the precursor alone first goes on depositing at 525 °C in rev-vdW-DF2. Only bare C atoms and chains become graphite, so any other fragments can jam the face, and delay that by over 100 K. In rev-vdW-DF2 at 275 to 400 °C a dose converts or removes nearly all of the main solid in the one layer within reach, so with a deeper reach it might go on.", "rev-vdW-DF2": 0.0, "r²SCAN+rVV10": 0.0, "optB88-vdW": 0.0, "RPBE": 0.0}, {"member": "Co2(CO)8", "note": "At 650 °C in RPBE the deposit's ratio of Si to Co is over an eighth off 1, so some or all of it is another silicide or the metal, though it counts as CoSi. Any metal from the precursor by itself grows at this compound face's rates, though it would soon cover the face, so such growth may be false. The precursor's carbon has no sink in the model's main runs, so any that stays shuts the face, and limits the growth by assumption. A lack of deposition by the precursor alone, or a window's upper end, is therefore no sign that it's stable. In the other limit, if its carbon can also become graphite with no barrier, which may be too easy, the precursor alone first goes on depositing at 125 °C in rev-vdW-DF2. Only bare C atoms and chains become graphite, so any other fragments can jam the face, and delay that by over 100 K.", "rev-vdW-DF2": 0.0, "r²SCAN+rVV10": 0.0, "optB88-vdW": 0.0, "RPBE": 0.0}, {"member": "CoCl2", "note": "For this halide the functionals may err downhill. rev-vdW-DF2's enthalpy of 1/2 [CoCl2]2(g) → Co(s) + Cl2(g) at 25 °C is 0.99 eV, 40% under ωB97M-V's 1.66 (which uses the metal's measured sublimation), and optB88-vdW's is near it. So their growth, above all by the precursor alone, may be false or begin too cold. Any metal from the precursor by itself grows at this compound face's rates, though it would soon cover the face, so such growth may be false. In rev-vdW-DF2 CoCl2's dose is over 10,000 times its vapour pressure at 50 to 225 °C, so it would probably just condense there. The model doesn't let it, so any growth there may be false. At 125 °C in rev-vdW-DF2 the cycles don't settle, but swing, and their mean is given. Such swings need the model's uniform layer, and may not be real. In rev-vdW-DF2 at 225 to 400 °C a dose converts or removes nearly all of the main solid in the one layer within reach, so with a deeper reach it might go on.", "rev-vdW-DF2": 0.0, "r²SCAN+rVV10": 0.0, "optB88-vdW": 0.0, "RPBE": 0.0}, {"member": "CoCp(CO)2", "note": "Any metal from the precursor by itself grows at this compound face's rates, though it would soon cover the face, so such growth may be false. The precursor's carbon has no sink in the model's main runs, so any that stays shuts the face, and limits the growth by assumption. A lack of deposition by the precursor alone, or a window's upper end, is therefore no sign that it's stable. In the other limit, if its carbon can also become graphite with no barrier, which may be too easy, the precursor alone first goes on depositing at 425 °C in rev-vdW-DF2. Only bare C atoms and chains become graphite, so any other fragments can jam the face, and delay that by over 100 K.", "rev-vdW-DF2": 0.0, "r²SCAN+rVV10": 0.0, "optB88-vdW": 0.0, "RPBE": 0.0}, {"member": "CoCp2", "note": "Any metal from the precursor by itself grows at this compound face's rates, though it would soon cover the face, so such growth may be false. The precursor's carbon has no sink in the model's main runs, so any that stays shuts the face, and limits the growth by assumption. A lack of deposition by the precursor alone, or a window's upper end, is therefore no sign that it's stable. In the other limit, if its carbon can also become graphite with no barrier, which may be too easy, the precursor alone first goes on depositing at 400 °C in rev-vdW-DF2. Only bare C atoms and chains become graphite, so any other fragments can jam the face, and delay that by over 100 K.", "rev-vdW-DF2": 0.0, "r²SCAN+rVV10": 0.0, "optB88-vdW": 0.0, "RPBE": 0.0}, {"member": "CoH(PF3)4", "note": "Any metal from the precursor by itself grows at this compound face's rates, though it would soon cover the face, so such growth may be false.", "rev-vdW-DF2": 0.0, "r²SCAN+rVV10": 0.0, "optB88-vdW": 0.0, "RPBE": 0.0}], "agreement": {"margin": 25.0, "all methods but RPBE": {"on_each_member's_sign": {"agree": 0, "disagree": 0, "too_close_to_tell": 13}, "on_each_pair's_order": {"agree": 0, "disagree": 0, "too_close_to_tell": 78}}, "all methods": {"on_each_member's_sign": {"agree": 0, "disagree": 0, "too_close_to_tell": 13}, "on_each_pair's_order": {"agree": 0, "disagree": 0, "too_close_to_tell": 78}}, "r²SCAN+rVV10 against rev-vdW-DF2": {"on_each_member's_sign": {"agree": 0, "disagree": 0, "too_close_to_tell": 13}, "on_each_pair's_order": {"agree": 0, "disagree": 0, "too_close_to_tell": 78}, "mean_difference": 0.0, "mean_absolute_difference_as_percent_of_the_mean_size": null, "mean_absolute_difference_in_changes_between_members_as_percent_of_their_mean_size": null}, "optB88-vdW against rev-vdW-DF2": {"on_each_member's_sign": {"agree": 0, "disagree": 0, "too_close_to_tell": 13}, "on_each_pair's_order": {"agree": 0, "disagree": 0, "too_close_to_tell": 78}, "mean_difference": 0.0, "mean_absolute_difference_as_percent_of_the_mean_size": null, "mean_absolute_difference_in_changes_between_members_as_percent_of_their_mean_size": null}, "RPBE against rev-vdW-DF2": {"on_each_member's_sign": {"agree": 0, "disagree": 0, "too_close_to_tell": 13}, "on_each_pair's_order": {"agree": 0, "disagree": 0, "too_close_to_tell": 78}, "mean_difference": 0.0, "mean_absolute_difference_as_percent_of_the_mean_size": null, "mean_absolute_difference_in_changes_between_members_as_percent_of_their_mean_size": null}}}]}